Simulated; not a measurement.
{"formula": "La4Pt2Ag5", "space_group": "P2/m", "property": "Bader charges", "method": {"name": "r²SCAN, with Bader's analysis of the density", "program": "our DFT code", "known_error": "In our tests on over 100 crystals, our DFT code's and VASP's mean charges of an element differed by 0.01 e in the median, and by about 0.3 e at most, in perchlorates, where our DFT code's match a calculation with all the electrons."}, "notes": ["Sites are numbered by element in the order of the structure's list, and are given only where an element's atoms differ by 0.05 e or more.", "A Bader charge is not an oxidation state: in a salt it's usually smaller, and in an alloy it also counts how the atoms share the space.", "Our own script averages the atoms' charges, and gives any maximum of the density on a bond between two like atoms of a non-metal or metalloid to those atoms.", "Electrons between the atoms, as in an electride, count as an atom's unless the density has a maximum there.", "The values leave out spin–orbit coupling."], "values": {"mean_charges_e": {"La": 1.5, "Pt": -1.4, "Ag": -0.64}, "charges_of_unlike_sites_e": {"Ag1": -0.54, "Ag2": -0.7, "Ag3": -0.64}, "mean_basin_volumes_Å3": {"La": 22.8, "Pt": 25.5, "Ag": 26.8}}, "structure": {"cell": {"a": 7.496, "b": 3.953, "c": 9.353, "beta": 94.88}, "sites": [["La", "2m", 0.2627, 0, 0.5648], ["La", "2m", 0.3069, 0, 0.1389], ["Pt", "2n", 0.4278, 0.5, 0.3526], ["Ag", "1b", 0, 0.5, 0], ["Ag", "2n", 0.0395, 0.5, 0.3126], ["Ag", "2n", 0.3154, 0.5, 0.8559]], "relaxed_in": "r²SCAN", "starting_structure": "a guess, made by putting other elements into a known structure and scaling its cell"}, "ground_state": {"method": "r²SCAN", "program": "our DFT code", "energy_above_hull_meV_per_atom": 73, "magnetic_order": "none"}, "run_times": {"this_property": ["Our DFT code, r²SCAN single point with Bader charges (11 atoms, 320 k-points): 20 s on 16 vCPUs (AMD EPYC)."]}}